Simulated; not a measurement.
{"film": "amorphous In–Ga–Zn oxide (In:Ga:Zn = 1:1:4)", "defect": "an oxygen vacancy", "series": "Oxygen vacancies in amorphous In–Ga–Zn oxide (In:Ga:Zn = 1:1:4), from site to site", "method": "Plane-wave PAW DFT in our DFT code, at the one k-point (¼, ¼, ¼) and at the film's own fixed lattice. r²SCAN found the structures, with the middle of a smooth cutoff at 330 eV in the searches and then at 540 eV. HSE06, DD-PBE0 and HISS are single points at those structures, at 510 eV. DD-PBE0 has 1/ε∞ = 0.272 of exact exchange, by the film's calculated ε∞, and HISS is a double range-separated hybrid. An even number of electrons was relaxed without spin, and then tested for a lower magnetic state in r²SCAN, but in the hybrids only at saddles with a narrow gap. \"HSE06, relaxed\" is no single point, but has each structure converged again in HSE06. At each charge DFT relaxed starting structures about the site, and for a full shell that stayed there a learned potential proposed more. The lowest form at the site was taken, which needn't be the lowest in the cell. Where hops were searched, it then settled, step by step, into any lower minimum that it reaches with its electrons kept, either over less than 0.2 eV or, if that minimum is no hop away, by a way no higher than its lowest hop. Values are for the settled form unless they say otherwise. A vacancy lies at that O site of the perfect film which is left over when all O are matched to those by the least movement, so it can move while trapped electrons stay on some of the same metals. An ionised one often settles at another site, and its main level then includes that move. Annealing, which wasn't done, would let an ionised one find lower sites and the glass close up further about it, and so raise its levels. A hop moves an O or H by over 1.5 Å to another site, or changes what an H is bonded to. It keeps any trapped electrons at every minimum and saddle on its way, and in r²SCAN has a barrier back of at least 0.15 eV. Its barrier is r²SCAN's highest saddle over the start, with no zero-point energy or correction for images. Where it has several, those within 0.1 eV of that one were tested too, and some lower ones, as where its prefactor is large. Its rate adds the waiting time over any of them that lengthens the wait by a quarter or more in some method. An untested one may still be the slowest. A rate is along that one way, and counts no time in any minimum but the start. A hop's end may fall further. A single hop may be undone, so these aren't the activation energies of diffusion. Climbing-image nudged elastic bands (NEBs) ran towards the likeliest neighbouring minima. A saddle was sought at each hump, and any that converged was relaxed down both sides, until saddles, or NEBs with no hump, joined the two ends, or a few rounds had run. The lowest hops found are given, with each sort of end in turn. Rates are from harmonic transition-state theory with quantum modes and no thermal expansion, times Skodje and Truhlar's tunnelling factor for a parabolic barrier. A prefactor is one saddle's rate divided by exp(−barrier/kT), so it includes the zero-point energy, which the barrier leaves out. Every method's rate has r²SCAN's prefactor, in which any other mode within 15 cm⁻¹ of zero counts as 15. The modes are the whole cell's, at the lower cutoff. Structures and charges are r²SCAN's. In, Ga and Zn count as bonded to O within 2.65, 2.35 and 2.5 Å, and to H within 2.45, 2.2 and 2.25. A bond to O is broken or made if it passes that by 0.15 Å on both sides. Coordinates are in Å from the O, the vacant site, the H or the middle of two H.", "film's_making": "The film is modelled by 6 cubic, periodic and stoichiometric cells of 156 atoms, with no surface and no hydrogen of their own. A learned potential cooled each from a melt, at 10 K/ps from 1,900 to 700 K, at no pressure. 2 more of this film's cells were dropped for beginning to crystallise. r²SCAN relaxed the cells to zero pressure, though a cube keeps a shear stress of about 1 GPa, and aged them: it put a vacancy (neutral, and +2) or a proton at each O, or a hydride beside each metal atom, relaxed, undid that and relaxed again, and kept any form that was over 0.04 eV lower with no O–O or metal–metal bond. A wider search can still find lower ones. A sputtered or ALD film isn't made so, and its structure may differ.", "known_errors": "At 34 sites r²SCAN's search was repeated with twice the effort and another seed. Of their 50 lowest barriers, 37 stayed within 0.05 eV. The rest moved by a median of 24%, and three several-fold, mostly as the defect began in another form. At the full cutoff and with opposite finite differences, 12 hops' r²SCAN prefactors moved by 0.08 of a decade (root mean square; 20%), but the harmonic approximation itself wasn't tested. Converged again in cells eight times as large, in r²SCAN at the lower cutoff, 61 barriers moved by 0.10 eV (root mean square; 12% of their mean), and most where the defect rearranges the film widely. Nine more had saddles whose filled level lay over r²SCAN's conduction edge or within 0.3 eV of it, and at least four of those ionised. Even with their electrons kept at the defect, the nine fell by 25% on average (17% in HSE06 at those structures), and two by over 75%. At the same structures, 31 r²SCAN barriers differed in VASP by 0.05 eV (root mean square; 6%). Against the RPA at the same structures, 36 barriers of defects with H were on average 12% lower in r²SCAN, and 7 to 8% in HSE06 and DD-PBE0, while HISS's scattered by 12%. For 24 of bare vacancies, the root mean square difference was 5% in HSE06 and DD-PBE0, 10% in r²SCAN and 14% in HISS. ", "lab_check": "We found no measured barrier or rate that is known to be this defect's, so these values are unchecked. Models of films' anneals and transistors' drift that were built on like calculations have missed their tests against measurements.", "cell": {"atoms": "In12 Ga12 Zn48 O84", "side_Å": 12.51, "film's_density_g/cm³": 5.7}, "site": "cell 6, site 94 (Ga2Zn2), an O that was chosen at random, apart from its cell's others", "charges": [{"charge": "+2", "start": {"vacant_O_site_in_the_perfect_film,_which_isn't_the_chosen_one": {"its_metals_(and_how_many_O_each_has)": "Zn at 2.00 Å (4 O), Zn at 2.00 Å (5 O), In at 2.08 Å (5 O), Ga at 2.15 Å (5 O)", "Bader_charge_e": -1.29, "electron's_potential_energy_over_the_mean_at_O_eV": 0.05}}, "search": "18 relaxations at neighbouring places, 32 NEBs and 35 saddles", "hops": [{"hop": "the vacancy moves", "saddles_on_the_way": 2, "film's_change": {"furthest_move": "O by 2.46 Å", "move_over_0.5_Å": "1 O and 3 Zn", "bonds_broken": "4 In–O and 4 Zn–O", "bonds_made": "2 In–O and 3 Zn–O"}, "saddle": {"its_unstable_mode_moves_most": "O", "moving_O's_metals": "Zn at 2.05 Å (4 O), Zn at 2.10 Å (4 O), Zn at 2.10 Å (5 O), In at 2.52 Å (5 O), In at 2.58 Å (6 O)", "atoms_within_3.5_Å_of_the_moving_O_xyz": "O 0.00 0.00 0.00; Zn -0.99 -1.65 -0.72; Zn -1.40 1.12 -1.10; Zn 0.79 1.49 1.27; In 2.34 -0.92 -0.25; In -1.37 -0.54 2.12; O -0.65 -2.47 1.05; O -2.42 -0.52 -1.28; O 2.61 0.58 1.17; O 0.29 0.37 2.89; O 1.11 2.84 -0.02; Zn 0.68 -0.10 -2.98; O -0.21 1.56 -2.63; O -0.27 -2.22 -2.44; O 2.42 -0.46 -2.32; O 2.15 -2.08 1.60; Ga 0.91 2.82 -1.83", "imaginary_wavenumber_cm⁻¹": 118}, "end": {"metals_about_the_emptied_site": "In2Zn2"}, "end_over_the_start_eV": {"r²SCAN": -0.05, "HSE06": 0.06, "DD-PBE0": 0.08, "HISS": 0.23, "HSE06, relaxed": 0.06}, "barrier_eV": {"r²SCAN": 0.5, "HSE06": 0.67, "DD-PBE0": 0.7, "HISS": 0.93, "HSE06, relaxed": 0.66}, "barrier's_range_across_methods": {"eV": 0.42, "percent_of_their_mean": 61}, "zero-point_change_eV": -0.09, "rates": {"100 °C": {"prefactor_THz": 460.0, "log10_of_the_rate_per_second": {"r²SCAN": 7.9, "HSE06": 5.7, "DD-PBE0": 5.2, "HISS": 2.1, "HSE06, relaxed": 5.7}, "range_in_decades": 5.7}, "250 °C": {"prefactor_THz": 320.0, "log10_of_the_rate_per_second": {"r²SCAN": 9.6, "HSE06": 8.1, "DD-PBE0": 7.7, "HISS": 5.6, "HSE06, relaxed": 8.1}, "range_in_decades": 4.1}, "400 °C": {"prefactor_THz": 270.0, "log10_of_the_rate_per_second": {"r²SCAN": 10.7, "HSE06": 9.4, "DD-PBE0": 9.2, "HISS": 7.5, "HSE06, relaxed": 9.5}, "range_in_decades": 3.2}}}, {"hop": "the vacancy moves", "saddles_on_the_way": 1, "film's_change": {"furthest_move": "O by 2.57 Å", "move_over_0.5_Å": "3 O, 1 In and 4 Zn", "bonds_broken": "1 In–O and 6 Zn–O", "bonds_made": "1 In–O and 4 Zn–O"}, "saddle": {"its_unstable_mode_moves_most": "O", "moving_O's_metals": "Zn at 1.96 Å (4 O), In at 1.98 Å (5 O), Zn at 2.34 Å (5 O)", "atoms_within_3.5_Å_of_the_moving_O_xyz": "O 0.00 0.00 0.00; Zn -0.72 1.04 1.50; In 1.14 -1.61 -0.15; Zn -0.76 -0.31 -2.19; O 0.12 2.52 0.52; Zn 2.01 1.48 0.73; O 1.06 -0.92 -2.24; Ga -0.48 2.48 -1.26; O -2.59 0.99 0.99; O -1.75 1.33 -2.00; O 0.79 -2.20 2.07; Zn 2.03 0.84 -2.25; O 3.17 0.53 -0.58; O -1.19 0.18 3.21; O -2.06 -2.45 1.29", "imaginary_wavenumber_cm⁻¹": 141}, "end": {"metals_about_the_emptied_site": "InZn3"}, "end_over_the_start_eV": {"r²SCAN": 0.66, "HSE06": 0.83, "DD-PBE0": 0.87, "HISS": 1.07, "HSE06, relaxed": 0.84}, "barrier_eV": {"r²SCAN": 1.1, "HSE06": 1.26, "DD-PBE0": 1.3, "HISS": 1.55, "HSE06, relaxed": 1.26}, "barrier's_range_across_methods": {"eV": 0.45, "percent_of_their_mean": 35}, "zero-point_change_eV": -0.09, "rates": {"100 °C": {"prefactor_THz": 510.0, "log10_of_the_rate_per_second": {"r²SCAN": -0.1, "HSE06": -2.4, "DD-PBE0": -2.9, "HISS": -6.2, "HSE06, relaxed": -2.3}, "range_in_decades": 6.1}, "250 °C": {"prefactor_THz": 360.0, "log10_of_the_rate_per_second": {"r²SCAN": 4.0, "HSE06": 2.4, "DD-PBE0": 2.0, "HISS": -0.3, "HSE06, relaxed": 2.4}, "range_in_decades": 4.3}, "400 °C": {"prefactor_THz": 310.0, "log10_of_the_rate_per_second": {"r²SCAN": 6.3, "HSE06": 5.0, "DD-PBE0": 4.7, "HISS": 2.9, "HSE06, relaxed": 5.0}, "range_in_decades": 3.4}}}, {"hop": "the vacancy moves", "saddles_on_the_way": 2, "film's_change": {"furthest_move": "O by 2.04 Å", "move_over_0.5_Å": "9 O, 5 Zn and 1 In", "bonds_broken": "1 In–O and 5 Zn–O", "bonds_made": "3 In–O and 6 Zn–O"}, "saddle": {"its_unstable_mode_moves_most": "O", "moving_O's_metals": "Ga at 1.83 Å (4 O), In at 2.03 Å (5 O), Zn at 2.39 Å (5 O)", "atoms_within_3.5_Å_of_the_moving_O_xyz": "O 0.00 0.00 0.00; Ga -0.58 -1.67 0.46; In 1.56 0.88 -0.96; Zn -2.17 0.29 -0.95; O -2.27 -0.88 0.64; O 1.06 2.30 0.62; Zn 0.58 1.28 2.20; O -0.20 -2.67 -1.08; O -2.37 2.10 0.04; O 2.99 -0.69 -0.84; O -0.04 -2.61 1.93; Zn -0.82 3.04 0.82; O -1.73 -0.55 -2.81; O -1.21 1.90 2.55; O 1.01 1.25 -3.01", "imaginary_wavenumber_cm⁻¹": 164}, "end": {"metals_about_the_emptied_site": "InGaZn2"}, "end_over_the_start_eV": {"r²SCAN": 1.33, "HSE06": 1.41, "DD-PBE0": 1.41, "HISS": 1.45, "HSE06, relaxed": 1.42}, "barrier_eV": {"r²SCAN": 1.7, "HSE06": 1.76, "DD-PBE0": 1.76, "HISS": 1.82, "HSE06, relaxed": 1.76}, "barrier's_range_across_methods": {"eV": 0.12, "percent_of_their_mean": 7}, "zero-point_change_eV": 0.01, "rates": {"100 °C": {"prefactor_THz": 1.1, "log10_of_the_rate_per_second": {"r²SCAN": -10.9, "HSE06": -11.7, "DD-PBE0": -11.7, "HISS": -12.5, "HSE06, relaxed": -11.8}, "range_in_decades": 1.6}, "250 °C": {"prefactor_THz": 1.2, "log10_of_the_rate_per_second": {"r²SCAN": -4.3, "HSE06": -4.9, "DD-PBE0": -4.9, "HISS": -5.4, "HSE06, relaxed": -4.9}, "range_in_decades": 1.1}, "400 °C": {"prefactor_THz": 1.2, "log10_of_the_rate_per_second": {"r²SCAN": -0.6, "HSE06": -1.1, "DD-PBE0": -1.1, "HISS": -1.5, "HSE06, relaxed": -1.1}, "range_in_decades": 0.9}}}]}, {"charge": "0", "start": {"vacant_O_site_in_the_perfect_film": {"its_metals_(and_how_many_O_each_has)": "Ga at 1.84 Å (4 O), Ga at 1.88 Å (5 O), Zn at 2.02 Å (5 O), Zn at 2.25 Å (5 O)", "Bader_charge_e": -1.31, "electron's_potential_energy_over_the_mean_at_O_eV": -0.1}, "trapped_electrons": {"of_the_highest_filled_level": "Ga with 3 O has 21% (and gains 0.69 e), Ga with 4 O has 14% (and gains 0.44 e)", "closest_of_those_metals": "Ga–Ga at 2.65 Å, against 3.26 in the perfect film"}}, "search": "12 relaxations at neighbouring places, 21 NEBs and 21 saddles", "ionising": "It can give electrons to the conduction band. In r²SCAN the lowest such way found has its top 0.37 eV over the start. That is only an upper bound, and has no rate, since the band lies well over its true edge at this k-point. That way is lower than any hop that was found at this charge, so in r²SCAN it would probably ionise first.", "hops": [{"hop": "the vacancy moves", "saddles_on_the_way": 2, "film's_change": {"furthest_move": "O by 2.59 Å", "move_over_0.5_Å": "1 O, 1 Zn and 1 Ga", "bonds_broken": "1 Ga–O and 1 Zn–O", "bonds_made": "1 Ga–O and 3 Zn–O"}, "saddle": {"its_unstable_mode_moves_most": "O", "moving_O's_metals": "Ga at 1.82 Å (3 O), Zn at 2.01 Å (5 O), Zn at 2.41 Å (4 O)", "atoms_within_3.5_Å_of_the_moving_O_xyz": "O 0.00 0.00 0.00; Ga 0.36 1.09 -1.42; Zn -0.02 -1.86 0.76; Zn -2.05 -0.98 -0.79; O -0.68 -2.30 -1.09; O -0.34 2.35 1.39; O -0.84 -1.11 2.38; O 1.31 -0.10 -2.57; Zn 1.08 1.43 2.27; Ga 2.83 -0.83 0.72; O 2.68 1.01 1.24; O 1.88 -2.44 0.54; Zn 0.41 -1.84 -2.61; Ga -1.60 2.60 -1.38; Ga -2.05 2.11 1.79; O 1.79 2.43 -1.74", "imaginary_wavenumber_cm⁻¹": 192}, "end": {"trapped_electrons": {"of_the_highest_filled_level": "Ga with 3 O has 14% (and gains 0.62 e), Ga with 3 O has 12% (and gains 0.59 e)", "closest_of_those_metals": "Ga–Ga at 2.49 Å, against 3.15 in the perfect film"}, "metals_about_the_emptied_site": "Ga2Zn"}, "end_over_the_start_eV": {"r²SCAN": 0.17, "HSE06": 0.14, "DD-PBE0": 0.12, "HISS": -0.01, "HSE06, relaxed": 0.13}, "barrier_eV": {"r²SCAN": 1.97, "HSE06": 2.07, "DD-PBE0": 2.08, "HISS": 2.13, "HSE06, relaxed": 2.05}, "barrier's_range_across_methods": {"eV": 0.16, "percent_of_their_mean": 8}, "zero-point_change_eV": -0.02, "other_saddles_that_slow_it": [{"over_r²SCAN's_highest_eV": {"r²SCAN": -0.13, "HSE06": -0.15, "DD-PBE0": -0.15, "HISS": -0.22}, "imaginary_wavenumber_cm⁻¹": 100, "zero-point_change_eV": 0.02, "prefactor_THz": {"100 °C": 66.0, "250 °C": 81.0, "400 °C": 89.0}}], "rates": {"100 °C": {"prefactor_THz": 240.0, "log10_of_the_rate_per_second": {"HSE06": -13.6, "DD-PBE0": -13.7, "HISS": -14.5, "HSE06, relaxed": -13.3}, "range_in_decades": 1.1}, "250 °C": {"prefactor_THz": 260.0, "log10_of_the_rate_per_second": {"HSE06": -5.6, "DD-PBE0": -5.7, "HISS": -6.2, "HSE06, relaxed": -5.4}, "range_in_decades": 0.8}, "400 °C": {"prefactor_THz": 260.0, "log10_of_the_rate_per_second": {"HSE06": -1.2, "DD-PBE0": -1.2, "HISS": -1.6, "HSE06, relaxed": -1.0}, "range_in_decades": 0.6}}, "notes": ["Its rates count the other saddle given too, while the barrier and the prefactor beside them are those of r²SCAN's highest alone. A height over it is from single points at both saddles, as the search left them, with spin tested only at a narrow gap. Relaxed HSE06 takes HSE06's.", "It has no rate in r²SCAN, where at another of its saddles the highest filled level lies over the conduction edge or within 0.3 eV of it."]}]}], "note_on_the_runs": "A run of rough relaxations has up to four, with the time of all and the steps of the longest.", "run_times": ["rough r²SCAN relaxations of a search, in our DFT code, 9 runs (155 atoms): 272 to 553 s each on 8 vCPUs (AMD EPYC).", "rough r²SCAN bands, with their saddles and descents, in our DFT code, 53 runs (155 atoms): 108 to 1,802 s each on 8 vCPUs (AMD EPYC).", "r²SCAN saddle search and single point, in our DFT code, 5 runs (155 atoms): 259 to 373 s each on 8 vCPUs (AMD EPYC).", "single points in HSE06, DD-PBE0, HISS, with the search for lower states, in our DFT code, 8 runs (155 atoms): 35 to 58 s each on one H200.", "HSE06 saddle search and single point, in our DFT code, 4 runs (155 atoms): 24 to 43 s each on one H200.", "r²SCAN relaxation and single point, in our DFT code, 4 runs (155 atoms): 217 to 267 s each on 8 vCPUs (AMD EPYC).", "HSE06 relaxation and single point, in our DFT code, 4 runs (155 atoms): 21 to 30 s each on one H200.", "the whole cell's rough r²SCAN force constants, by finite differences, in our DFT code, 6 runs (155 atoms): 142 to 171 s each on one H200.", "the whole cell's rough r²SCAN force constants, by finite differences, in our DFT code, 2 runs (155 atoms): 156 to 184 s each on one H100.", "single points in r²SCAN, HSE06, DD-PBE0, HISS, with the search for lower states, in our DFT code, 5 runs (155 atoms): 40 to 92 s each on one H100."]}